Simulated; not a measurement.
{"series": "Interstitials diffusing along the Σ13 (510)[001] symmetric tilt boundary of MgO (rock salt)", "what_changes": "the moving element or its charge", "about": "These values are gathered from the members' own records, and the series may have further members that aren't given here. A pair of members is compared in the methods that have both. The methods disagree on it if two put it in opposite orders, each by more than any stated margin, and it's otherwise too close to tell if one is within that margin. Signs are counted likewise. A percentage is null where the mean size is within the margin. Agreement between methods doesn't show that they're right.", "quantities": [{"quantity": "migration barrier in the easiest direction, in eV", "methods_and_checks": ["r²SCAN forms and saddles in the DFT code, from a learned potential's search, with the other methods as single points on those structures, scaled to their own lattices. They're at 0 K, with one defect in a small periodic cell. Each migration barrier counts from the lowest state in its own cell, so a boundary that binds the mover can have a higher one than the crystal and still carry more. A migration barrier leaves out the cost of forming the defect. A charged cell has no correction for its images. No antisites were sought. DD-PBE0 is a dielectric-dependent hybrid, whose share of exact exchange, 0.333, is one over r²SCAN's electronic permittivity of the host. This sort missed its lab check, of migration barriers in oxides. The mean error of r²SCAN was 2.69 eV for 6 measured activation energies, none in HfO₂ (75% of their size, with all of ours too low). Differences between movers in one oxide were off by 2.33 eV, or 166% of their measured size. A measured one can include the cost of forming the defect, which a migration barrier doesn't."], "members": [{"member": "the O interstitial, at charge -2", "r²SCAN": 0.49, "HSE06": 0.5, "DD-PBE0": 0.51, "PBEsol": 0.44}, {"member": "the O interstitial, at charge 0", "note": "For the O interstitial, at the boundary: the final single point at its highest point along [001] is magnetic, which lowers it by 0.39 eV in r²SCAN, 0.06 eV in HSE06, 0.09 eV in DD-PBE0 and 0.14 eV in PBEsol, and it wasn't relaxed in that state. For the O interstitial, at the boundary: the final single points moved its barrier along [001] by -0.40 eV, or 21%, so another route might be lower at their settings.", "r²SCAN": 1.5, "HSE06": 1.77, "DD-PBE0": 1.86, "PBEsol": 1.61}], "agreement": {"margin": 0.05, "all methods": {"on_each_member's_sign": {"agree": 2, "disagree": 0}, "on_each_pair's_order": {"agree": 1, "disagree": 0}}, "HSE06 against r²SCAN": {"on_each_member's_sign": {"agree": 2, "disagree": 0}, "on_each_pair's_order": {"agree": 1, "disagree": 0}, "mean_difference": 0.14, "mean_absolute_difference_as_percent_of_the_mean_size": 14.1, "mean_absolute_difference_in_changes_between_members_as_percent_of_their_mean_size": 25.7}, "DD-PBE0 against r²SCAN": {"on_each_member's_sign": {"agree": 2, "disagree": 0}, "on_each_pair's_order": {"agree": 1, "disagree": 0}, "mean_difference": 0.19, "mean_absolute_difference_as_percent_of_the_mean_size": 19.1, "mean_absolute_difference_in_changes_between_members_as_percent_of_their_mean_size": 33.7}, "PBEsol against r²SCAN": {"on_each_member's_sign": {"agree": 2, "disagree": 0}, "on_each_pair's_order": {"agree": 1, "disagree": 0}, "mean_difference": 0.03, "mean_absolute_difference_as_percent_of_the_mean_size": 8.0, "mean_absolute_difference_in_changes_between_members_as_percent_of_their_mean_size": 15.8}}}, {"quantity": "migration barrier in the easiest direction less the perfect crystal's, in eV", "methods_and_checks": ["r²SCAN forms and saddles in the DFT code, from a learned potential's search, with the other methods as single points on those structures, scaled to their own lattices. They're at 0 K, with one defect in a small periodic cell. Each migration barrier counts from the lowest state in its own cell, so a boundary that binds the mover can have a higher one than the crystal and still carry more. A migration barrier leaves out the cost of forming the defect. A charged cell has no correction for its images. No antisites were sought. DD-PBE0 is a dielectric-dependent hybrid, whose share of exact exchange, 0.333, is one over r²SCAN's electronic permittivity of the host. This sort missed its lab check, of migration barriers in oxides. The mean error of r²SCAN was 2.69 eV for 6 measured activation energies, none in HfO₂ (75% of their size, with all of ours too low). Differences between movers in one oxide were off by 2.33 eV, or 166% of their measured size. A measured one can include the cost of forming the defect, which a migration barrier doesn't."], "members": [{"member": "the O interstitial, at charge -2", "r²SCAN": 0.15, "HSE06": 0.17, "DD-PBE0": 0.17, "PBEsol": 0.12}, {"member": "the O interstitial, at charge 0", "note": "For the O interstitial, at the boundary: the final single point at its highest point along [001] is magnetic, which lowers it by 0.39 eV in r²SCAN, 0.06 eV in HSE06, 0.09 eV in DD-PBE0 and 0.14 eV in PBEsol, and it wasn't relaxed in that state. For the O interstitial, at the boundary: the final single points moved its barrier along [001] by -0.40 eV, or 21%, so another route might be lower at their settings.", "r²SCAN": 0.32, "HSE06": 0.23, "DD-PBE0": 0.15, "PBEsol": 0.58}], "agreement": {"margin": 0.05, "all methods": {"on_each_member's_sign": {"agree": 2, "disagree": 0}, "on_each_pair's_order": {"agree": 0, "disagree": 0, "too_close_to_tell": 1}}, "HSE06 against r²SCAN": {"on_each_member's_sign": {"agree": 2, "disagree": 0}, "on_each_pair's_order": {"agree": 1, "disagree": 0}, "mean_difference": -0.035, "mean_absolute_difference_as_percent_of_the_mean_size": 23.4, "mean_absolute_difference_in_changes_between_members_as_percent_of_their_mean_size": 64.7}, "DD-PBE0 against r²SCAN": {"on_each_member's_sign": {"agree": 2, "disagree": 0}, "on_each_pair's_order": {"agree": 0, "disagree": 0, "too_close_to_tell": 1}, "mean_difference": -0.075, "mean_absolute_difference_as_percent_of_the_mean_size": 40.4, "mean_absolute_difference_in_changes_between_members_as_percent_of_their_mean_size": 111.8}, "PBEsol against r²SCAN": {"on_each_member's_sign": {"agree": 2, "disagree": 0}, "on_each_pair's_order": {"agree": 1, "disagree": 0}, "mean_difference": 0.115, "mean_absolute_difference_as_percent_of_the_mean_size": 61.7, "mean_absolute_difference_in_changes_between_members_as_percent_of_their_mean_size": 170.6}}}]}